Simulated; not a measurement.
{"series": "A film of a polar (Pca2₁) fluorite-type crystal (111), 6 cation planes thick, at the polar bulk's lattice, between Ru(0001) electrodes, polarised upwards, with one O vacancy just above cation plane 4 (by its place in the cubic fluorite), on a site that is threefold in the bulk", "what_changes": "the film", "about": "These values are gathered from the members' own records, and the series may have further members that aren't given here. A pair of members is compared in the methods that have both. The methods disagree on it if two put it in opposite orders, each by more than any stated margin, and it's otherwise too close to tell if one is within that margin. Signs are counted likewise. A percentage is null where the mean size is within the margin. Agreement between methods doesn't show that they're right.", "quantities": [{"quantity": "the energy to make the defect, in eV, against half of O₂", "methods_and_checks": ["Each is a shorted, periodic stack at 0 K, relaxed in r²SCAN+rVV10 in VASP from one domain, with interfaces that the learned potential PET-MAD proposed. The other methods are single points on that structure. The electrodes are strained onto the film, by amounts and in cells that can differ between members. An alloy is one ordered arrangement. A stack with an electrode of pure Fe, Co or Ni has collinear spin, and any other has no spin, even if it's magnetic. A defect can trade electrons with the electrodes, and a charged one is then a sheet of charge, which can cost more than a dilute one would. These energies have no measured values to be checked against. Faces of nearly the same energy can have very different barriers, and the search can miss a lower one. Between HfO₂, Hf₀.₅Zr₀.₅O₂ and ZrO₂ on one electrode, beyond the usual shift between those films, 30% of the barriers differed by over 0.25 eV (14% of their mean), and the worst by 2.5 eV, which can reverse the change on switching. So such a difference may come from the face that was found, and not from the film or electrode."], "members": [{"member": "HfO₂", "note": "There is one in 45 Å², and the emptied site is 8.5 Å above the bottom cation plane. Its cell has 45 Å², with an electrode strained by up to 2%. It has doubts on large moves of the atoms near its defect and a change in the film itself.", "r²SCAN+rVV10": 6.65, "PBEsol": 6.1, "LDA": 6.4, "RPBE": 5.94}, {"member": "Hf₀.₅Zr₀.₅O₂", "note": "There is one in 45 Å², and the emptied site is 9.9 Å above the bottom cation plane. Its cell has 45 Å², with an electrode strained by up to 3%. It has doubts on spin.", "r²SCAN+rVV10": 6.64, "PBEsol": 6.05, "LDA": 6.5, "RPBE": 5.6}, {"member": "ZrO₂", "note": "There is one in 46 Å², and the emptied site is 9.9 Å above the bottom cation plane. Its cell has 46 Å², with an electrode strained by up to 3%. It has doubts on spin.", "r²SCAN+rVV10": 6.46, "PBEsol": 5.88, "LDA": 6.35, "RPBE": 5.42}], "agreement": {"margin": 0.05, "all methods": {"on_each_member's_sign": {"agree": 3, "disagree": 0}, "on_each_pair's_order": {"agree": 1, "disagree": 1, "too_close_to_tell": 1}}, "PBEsol against r²SCAN+rVV10": {"on_each_member's_sign": {"agree": 3, "disagree": 0}, "on_each_pair's_order": {"agree": 2, "disagree": 0, "too_close_to_tell": 1}, "mean_difference": -0.573, "mean_absolute_difference_as_percent_of_the_mean_size": 8.7, "mean_absolute_difference_in_changes_between_members_as_percent_of_their_mean_size": 21.1}, "LDA against r²SCAN+rVV10": {"on_each_member's_sign": {"agree": 3, "disagree": 0}, "on_each_pair's_order": {"agree": 1, "disagree": 0, "too_close_to_tell": 2}, "mean_difference": -0.167, "mean_absolute_difference_as_percent_of_the_mean_size": 2.5, "mean_absolute_difference_in_changes_between_members_as_percent_of_their_mean_size": 73.7}, "RPBE against r²SCAN+rVV10": {"on_each_member's_sign": {"agree": 3, "disagree": 0}, "on_each_pair's_order": {"agree": 2, "disagree": 0, "too_close_to_tell": 1}, "mean_difference": -0.93, "mean_absolute_difference_as_percent_of_the_mean_size": 14.1, "mean_absolute_difference_in_changes_between_members_as_percent_of_their_mean_size": 173.7}}}]}